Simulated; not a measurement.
{"title": "Ordered monolayers of R–PO(OH)₂ (R = octadecyl) on bare TiN(100)", "method": "Plane-wave PAW DFT in VASP 6.6.1, at 0 K with no vibrations. rev-vdW-DF2 relaxed the structures, and r²SCAN+rVV10, optB88-vdW and BEEF-vdW are single points on those. The three vdW-DFs use VASP's recommended PAW datasets at 500 eV, and r²SCAN+rVV10 harder ones at 600 eV. The single points have real-space projectors, a dipole correction and on a metal a finer mesh of k-points than the relaxations. Smearing is Gaussian, of 0.15 eV on a metal and otherwise 0.03, and energies are extrapolated to none. At each density, rigid molecules with extended chains were packed from random starts, the learned potential PET-MAD-S with D3 relaxed and varied the best of those, and DFT relaxed the lowest few. The free molecule is the lowest of up to four conformers, with its chain extended.", "known_errors": "This kind of calculation missed our marks against measured monolayers, each of which was compared at its measured density, or else at the one with the lowest energy per molecule. For 33 layers the change of work function was off by 0.5 to 0.6 eV (69 to 87%, by the functional), mostly too negative, which is about as poor as guessing one value. Only 8 of those were measured from a clean face, and there rev-vdW-DF2 was off by 0.4 eV (56%). The tilts of 22 were off by 23° (109%), mostly too large. The thicknesses of 13 were off by 18%, and the densities of 18 by 19%, both mostly too small. The energies are unchecked. A second, harder search of 55 random layers found a packing over 0.1 eV lower for 3 of them, by up to 0.3 eV (16%). It moved their changes of work function, which depend strongly on the packing, by about 0.14 eV (12%) on average, and by up to 1.6 eV. Finer k-points moved 16 layers' energies by at most 0.02 eV (0.3% on average). The layer is a perfect crystal with at most three molecules in its cell, on a flat face. So small a cell can space the heads unevenly, which overstates a layer's crowding. A real layer has disordered chains, domains and pinholes, and may rebuild the face, as thiolates do on Cu, Ag and Au by binding adatoms. The search started from the stated form of the head, with acidic protons free to move, so another form may be lower. No barrier to forming the layer, or to its falling apart, was calculated. The energies leave out the entropy that a gas loses on binding, and any solvent, so they don't by themselves say which density forms. ", "face": {"name": "bare TiN(100)", "made": "The slab was cut from the bulk crystal, with 4 atomic layers. The lowest 2 are held at the bulk's places. It keeps the lattice constants of r²SCAN+rVV10, and was relaxed again in each layer's own cell."}, "molecule": {"formula": "C₁₈H₃₉O₃P", "smiles": "OP(=O)(O)CCCCCCCCCCCCCCCCCC", "R": "octadecyl"}, "equation": "R–PO(OH)₂ → RPO₃* + H₂", "notation": "* marks what is on the face, and a negative energy is downhill from the clean face and the gas. A tilt is from the face's normal, and the thickness runs from the clean face's highest atom to each molecule's highest, both other than H, and is averaged over the cell's molecules. The change of work function is that of the vacuum level over the face, against that under the slab.", "layers": [{"molecules_per_nm²": 4.48, "area_per_molecule_Å²": 22.3, "molecules_in_the_cell": 2, "k_points": "4×10", "energy_of_the_equation_per_molecule_eV": {"rev-vdW-DF2": -3.98, "r²SCAN+rVV10": -4.39, "optB88-vdW": -4.89, "BEEF-vdW": -3.43}, "energy_per_area_in_rev-vdW-DF2_eV_per_nm²": -17.8, "change_of_work_function_eV": {"rev-vdW-DF2": 0.6, "r²SCAN+rVV10": 0.84, "optB88-vdW": 0.65, "BEEF-vdW": 0.77}, "work_function_of_the_clean_slab_eV": {"rev-vdW-DF2": 3.19, "r²SCAN+rVV10": 2.78, "optB88-vdW": 3.19, "BEEF-vdW": 3.14}, "tilt_of_each_tail_degrees": [36, 37], "thickness_Å": 21.3, "gauche_bonds_within_the_cell's_tails": 0, "each_molecule's_bonds_to_the_face_Å": ["O–Ti 1.95, O–Ti 1.96, O–Ti 2.02", "O–Ti 1.93, O–Ti 1.97, O–Ti 2.01"], "packings_relaxed_with_the_potential": 80, "DFT's_other_packings_above_it_eV_per_molecule": [0.04, 0.05], "notes_on_the_results": {"doubts": ["One of the face's Ti has moved by 0.8 Å under the layer, and the values include that change of the face."]}}, {"molecules_per_nm²": 3.74, "area_per_molecule_Å²": 26.8, "molecules_in_the_cell": 1, "k_points": "7×10", "energy_of_the_equation_per_molecule_eV": {"rev-vdW-DF2": -4.12, "r²SCAN+rVV10": -4.5, "optB88-vdW": -4.99, "BEEF-vdW": -3.54}, "energy_per_area_in_rev-vdW-DF2_eV_per_nm²": -15.4, "change_of_work_function_eV": {"rev-vdW-DF2": 0.63, "r²SCAN+rVV10": 0.83, "optB88-vdW": 0.67, "BEEF-vdW": 0.8}, "work_function_of_the_clean_slab_eV": {"rev-vdW-DF2": 3.2, "r²SCAN+rVV10": 2.8, "optB88-vdW": 3.2, "BEEF-vdW": 3.15}, "tilt_of_each_tail_degrees": [48], "thickness_Å": 18.4, "gauche_bonds_within_the_cell's_tails": 0, "each_molecule's_bonds_to_the_face_Å": ["O–Ti 1.96, O–Ti 1.98, O–Ti 2.02"], "packings_relaxed_with_the_potential": 80, "DFT's_other_packings_above_it_eV_per_molecule": [0.02, 0.2]}, {"molecules_per_nm²": 3.2, "area_per_molecule_Å²": 31.2, "molecules_in_the_cell": 2, "k_points": "5×6", "energy_of_the_equation_per_molecule_eV": {"rev-vdW-DF2": -4.42, "r²SCAN+rVV10": -4.82, "optB88-vdW": -5.28, "BEEF-vdW": -3.98}, "energy_per_area_in_rev-vdW-DF2_eV_per_nm²": -14.1, "change_of_work_function_eV": {"rev-vdW-DF2": 0.71, "r²SCAN+rVV10": 0.91, "optB88-vdW": 0.76, "BEEF-vdW": 0.88}, "work_function_of_the_clean_slab_eV": {"rev-vdW-DF2": 3.19, "r²SCAN+rVV10": 2.79, "optB88-vdW": 3.19, "BEEF-vdW": 3.15}, "tilt_of_each_tail_degrees": [55, 55], "thickness_Å": 16.4, "gauche_bonds_within_the_cell's_tails": 0, "each_molecule's_bonds_to_the_face_Å": ["O–Ti 2.01, O–Ti 2.02, O–Ti 2.02", "O–Ti 1.98, O–Ti 2.00, O–Ti 2.05"], "packings_relaxed_with_the_potential": 80, "DFT's_other_packings_above_it_eV_per_molecule": [0.03, 0.04]}], "between_the_densities": {"molecules_per_nm²_with_the_lowest_energy_per_molecule": {"rev-vdW-DF2": 3.2, "r²SCAN+rVV10": 3.2, "optB88-vdW": 3.2, "BEEF-vdW": 3.2}, "one_density_is_within_0.05_eV_of_the_lowest_in_every_method": true, "energy_of_each_added_molecule_eV": {"from 3.20 to 3.74 per nm²": {"rev-vdW-DF2": -2.3, "r²SCAN+rVV10": -2.6, "optB88-vdW": -3.2, "BEEF-vdW": -0.9}, "from 3.74 to 4.48 per nm²": {"rev-vdW-DF2": -3.3, "r²SCAN+rVV10": -3.8, "optB88-vdW": -4.4, "BEEF-vdW": -2.8}}, "note": "An added molecule's energy is a small difference between two layers, which magnifies their errors several times."}, "structure_of_one_layer": {"molecules_per_nm²": 4.48, "cell_Å": [[-0.0, 10.77, 0.0], [-4.142, -0.828, 0.0], [0.0, 0.0, 54.0]], "atoms_Å": ["Ti -0.41 2.07 1.00 held", "N -2.49 1.66 1.00 held", "Ti -2.49 1.66 3.11 held", "N -0.41 2.07 3.11 held", "Ti -0.40 2.02 5.24", "N -2.48 1.65 5.25", "Ti -2.46 1.63 7.36", "N -2.91 3.77 7.28", "Ti -2.90 3.73 1.00 held", "N -0.83 4.14 1.00 held", "Ti -0.83 4.14 3.11 held", "N -2.90 3.73 3.11 held", "Ti -2.90 3.74 5.22", "N -0.83 4.13 5.27", "Ti -0.85 4.16 7.46", "N -1.24 6.18 7.27", "Ti -3.73 7.87 1.00 held", "N -1.66 8.28 1.00 held", "Ti -1.66 8.28 3.11 held", "N -3.73 7.87 3.11 held", "Ti -3.73 7.92 5.23", "N -1.66 8.29 5.25", "Ti -1.64 8.32 7.35", "N -2.07 -0.41 7.43", "Ti -2.07 -0.41 1.00 held", "N 0.00 0.00 1.00 held", "Ti 0.00 0.00 3.11 held", "N -2.07 -0.41 3.11 held", "Ti -2.07 -0.41 5.24", "N 0.00 0.00 5.22", "Ti -0.03 -0.00 8.08", "N -0.41 2.03 7.24", "Ti -1.24 6.21 1.00 held", "N -3.31 5.80 1.00 held", "Ti -3.31 5.80 3.11 held", "N -1.24 6.21 3.11 held", "Ti -1.24 6.20 5.22", "N -3.32 5.81 5.27", "Ti -3.32 5.78 7.45", "N -3.74 7.91 7.24", "O -0.74 3.78 9.38", "P 0.13 2.61 9.93", "O 1.52 2.75 9.28", "O -0.29 1.14 9.72", "C 0.26 2.83 11.72", "C 0.59 4.24 12.21", "C 0.87 4.24 13.71", "C 1.14 5.62 14.31", "C 1.46 5.59 15.80", "C 1.72 6.97 16.40", "C 2.06 6.94 17.89", "C 2.31 8.33 18.48", "C 2.67 8.32 19.97", "C 2.91 9.72 20.54", "C 3.27 9.71 22.02", "C 3.52 11.11 22.60", "C 3.88 11.10 24.08", "C 4.13 12.49 24.66", "C 4.49 12.47 26.15", "C 4.74 13.86 26.74", "C 5.10 13.84 28.22", "C 5.35 15.24 28.80", "H 1.05 2.11 12.02", "H -0.68 2.46 12.16", "H 1.45 4.65 11.65", "H -0.26 4.92 11.97", "H 0.01 3.79 14.24", "H 1.73 3.58 13.92", "H 0.27 6.28 14.13", "H 1.99 6.09 13.77", "H 0.62 5.10 16.34", "H 2.34 4.94 15.97", "H 0.83 7.61 16.25", "H 2.54 7.46 15.85", "H 2.96 6.31 18.05", "H 1.24 6.45 18.45", "H 3.12 8.83 17.91", "H 1.41 8.96 18.32", "H 3.57 7.70 20.12", "H 1.85 7.83 20.54", "H 2.01 10.34 20.38", "H 3.72 10.21 19.97", "H 4.17 9.09 22.18", "H 2.46 9.22 22.60", "H 2.61 11.74 22.44", "H 4.33 11.60 22.03", "H 4.78 10.47 24.24", "H 3.06 10.61 24.65", "H 3.23 13.12 24.51", "H 4.94 12.98 24.10", "H 3.68 11.98 26.72", "H 5.39 11.85 26.30", "H 3.84 14.49 26.59", "H 5.55 14.36 26.17", "H 4.29 13.34 28.79", "H 6.00 13.22 28.37", "H 5.63 15.20 29.86", "H 6.16 15.75 28.26", "H 4.44 15.86 28.72", "O -3.36 6.16 9.38", "P -2.99 7.58 9.92", "O -3.96 8.77 9.70", "O -1.67 8.00 9.25", "C -2.71 7.49 11.69", "C -2.39 8.89 12.24", "C -1.97 8.88 13.71", "C -1.71 10.29 14.25", "C -1.25 10.31 15.70", "C -1.04 11.72 16.26", "C -0.56 11.72 17.71", "C -0.39 13.13 18.30", "C 0.12 13.12 19.74", "C 0.26 14.52 20.34", "C 0.79 14.50 21.78", "C 0.90 15.90 22.40", "C 1.44 15.88 23.83", "C 1.53 17.27 24.46", "C 2.07 17.25 25.89", "C 2.15 18.64 26.53", "C 2.69 18.61 27.96", "C 2.77 20.00 28.60", "H -1.88 6.78 11.84", "H -3.60 7.06 12.18", "H -1.58 9.35 11.63", "H -3.27 9.53 12.10", "H -2.76 8.40 14.32", "H -1.07 8.26 13.84", "H -2.63 10.89 14.15", "H -0.95 10.79 13.61", "H -2.00 9.78 16.33", "H -0.31 9.73 15.80", "H -1.99 12.28 16.19", "H -0.32 12.26 15.63", "H 0.41 11.18 17.78", "H -1.27 11.15 18.34", "H 0.30 13.71 17.66", "H -1.36 13.66 18.26", "H 1.11 12.61 19.77", "H -0.56 12.51 20.36", "H -0.73 15.02 20.32", "H 0.93 15.13 19.71", "H 1.78 14.01 21.80", "H 0.12 13.88 22.41", "H -0.09 16.39 22.39", "H 1.56 16.53 21.76", "H 2.44 15.41 23.84", "H 0.79 15.24 24.45", "H 0.53 17.74 24.45", "H 2.18 17.92 23.83", "H 1.44 16.59 26.51", "H 3.08 16.79 25.89", "H 1.14 19.10 26.53", "H 2.79 19.30 25.91", "H 2.06 17.95 28.58", "H 3.70 18.15 27.96", "H 3.19 19.96 29.62", "H 3.41 20.67 28.00", "H 1.77 20.46 28.66"]}, "run_times": ["rev-vdW-DF2 relaxation of a molecule in VASP, with the learned potential PET-MAD-S choosing the steps, 3 runs (61 atoms): 573 to 789 s each on 32 vCPUs (AMD EPYC).", "single points of a molecule in VASP, in rev-vdW-DF2, optB88-vdW, BEEF-vdW (61 atoms): 480 s on 32 vCPUs (AMD EPYC).", "single points of a molecule in VASP, in r²SCAN+rVV10 (61 atoms): 666 s on 32 vCPUs (Intel Xeon).", "rev-vdW-DF2 relaxation of a molecule in VASP, with the learned potential PET-MAD-S choosing the steps (2 atoms): 160 s on 8 vCPUs (AMD EPYC).", "single points of a molecule in VASP, in rev-vdW-DF2, optB88-vdW, BEEF-vdW (2 atoms): 206 s on 8 vCPUs (AMD EPYC).", "single points of a molecule in VASP, in r²SCAN+rVV10 (2 atoms): 183 s on 8 vCPUs (AMD EPYC).", "search over packings with the learned potential PET-MAD-S and D3, 2 runs (158 to 174 atoms): 677 to 1,044 s each on 32 vCPUs (AMD EPYC, Intel Xeon).", "rev-vdW-DF2 relaxation in VASP, with the learned potential PET-MAD-S choosing the steps, 11 runs (56 to 174 atoms): 2,365 to 10,885 s each on 32 vCPUs (AMD EPYC, Intel Xeon).", "rev-vdW-DF2 relaxation in VASP, with the learned potential PET-MAD-S choosing the steps, 5 runs (24 to 40 atoms): 1,710 to 5,102 s each on 16 vCPUs (AMD EPYC, Intel Xeon).", "single points in VASP, in rev-vdW-DF2, optB88-vdW, BEEF-vdW, 5 runs (56 to 174 atoms): 2,308 to 9,242 s each on 32 vCPUs (AMD EPYC, Intel Xeon).", "single points in VASP, in rev-vdW-DF2, optB88-vdW, BEEF-vdW, 3 runs (24 to 40 atoms): 2,471 to 5,021 s each on 16 vCPUs (AMD EPYC, Intel Xeon).", "single points in VASP, in r²SCAN+rVV10, 6 runs (24 to 174 atoms): 4,100 to 23,691 s each on 32 vCPUs (AMD EPYC).", "single points in VASP, in rev-vdW-DF2, with spin, 3 runs (83 to 174 atoms): 1,017 to 4,856 s each on 32 vCPUs (AMD EPYC).", "search over packings with the learned potential PET-MAD-S and D3 (83 atoms): 464 s on 16 vCPUs (Intel Xeon)."]}